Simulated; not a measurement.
{"reaction": "SiH(N(CH3)2)3 + SiH4 → CH3N(CH3)SiH(SiH3)N(CH3)CH3 + HN(CH3)2", "what": "Silylation in the gas: the SiH3 of SiH4 takes the place of N(CH3)2 on Si, and that leaves with its H.", "about": "One reaction of two uncharged molecules in the gas. The first is a precursor for atomic layer or chemical vapour deposition, a fragment of one or the product of its earlier exchanges, and the other a co-reactant, etchant, by-product or radical that it may meet. Such reactions run where doses overlap, and are only analogues of those on a surface. The reaction was listed by rule, so the same pair may react faster in another way, and its molecules may never have been made. Each is taken as a monomer, though some, such as BH3 and many of Al's, dimerise. Formulas show which atoms are joined, and no multiple bonds.", "method": {"program": "PySCF 2.15.1, in Gaussian basis sets with density fitting. Elements beyond Kr have scalar-relativistic core potentials, and lighter ones no relativity.", "search": "The learned potential OrbMol-v2 searched each molecule's shapes, conformers and spins. It sought the path from random guesses with the bonds half made, and by drawing the free molecules together, and followed each saddle down on both sides. Isomers of one complex are taken to interconvert freely.", "structures": "The lowest few forms of each molecule and the lowest path's saddles were relaxed in ωB97X-D3(BJ), in def2-TZVP with def2-SVP on C and H. So were that path's intermediates, and the reactants' complex and the deepest one where the potential binds them by over 34 kJ/mol, in one whole spin. That functional also gave the harmonic vibrations (by finite differences), the dipoles, the Mayer bond orders and the Hirshfeld charges, whose free atoms are spherical, spin-restricted Hartree–Fock ones.", "energies": "Single points on those structures in def2-TZVPD, with no counterpoise correction. ωB97M-V is the main method, and each molecule has the spin that is lowest in it. Open shells are unrestricted, and so is a singlet saddle, pair's complex or molecule with a partly filled d shell, where ωB97X-D3(BJ) finds that lower. Those states were tested for stability only in that functional, from which the others start. The d⁰ molecules of Cr, Ru and Os were tested too, unless a doubt says otherwise, but are taken as open shells only where all four functionals prefer that by 8 kJ/mol or more, since exact exchange favours it. Other singlet molecules are restricted and untested. r²SCAN has no exact exchange, and usually puts barriers too low. Spin–orbit coupling is left out, but for the levels of free O, OH and halogen atoms, which are from separate first-order PBE0 runs in our DFT code.", "thermal_terms": "Ideal gases at 1 bar, of rigid rotors with unscaled harmonic vibrations, each in one conformer. The entropy of modes under about 100 cm⁻¹ is damped by Grimme's formula. All the methods share these terms.", "rates": "Transition-state theory from the free reactants over each saddle, with Eckart's tunnelling. That is in series with their meeting, as hard spheres 5 Å across, and with the products' parting, by detailed balance with such a meeting (or for a single product, with its falling apart at kT/h). They're forward rates, in the limit of high pressure, with any complex in a steady state. An error of 10 kJ/mol changes one eightfold at 300 °C. The shared entropies' error can be tenfold too, and isn't in the spread."}, "known_errors": ["Against measurements on small molecules, ωB97M-V missed three of our five marks. Its reaction enthalpies are off by 7 kJ/mol on average (8%) in 27 cases with no transition metal, which passed, and by 20 (24%) in 14 with one, which missed. Its 16 rates of abstraction are off threefold on average, which passed. Its 12 other rates are off twentyfold, and their changes between like cases by 106%, which missed. The worst are its only two of transition metals: Ti(NMe2)4 with NH3 is ten million times too slow, for no known reason, and Fe(CO)4 with H2, which changes spin, 20,000 times too fast. Its 20 activation energies are off by 7 kJ/mol (42%), which missed. In that order CCSD(T), which lacks that Ti case, is off by 6%, 16%, elevenfold, eightfold and 21%. Four more cases have no calculated rate. Nearly all the rates are of silanes and germanes, and none is of Mo, W, Ru, Rh or Ir, nor of an exchange between centres, a silylation, an addition to an oxo or a transfer of O.", "In 47 random cases with a rate, most of them small, a separate search from other random starts gave one over ten times higher in 1 (2%), by 300,000 times, and over ten times lower in 2.", "DFT refines only the potential's lowest saddle for a stage, unless that fails. "], "molecules": {"SiH(N(CH3)2)3": {"spin": "singlet", "reacting_bonds": ["Si–N 1.72 Å, order 1.14"], "charges_e": ["Si +0.41"], "dipole_D": 1.03, "symmetry_number": 3}, "SiH4": {"spin": "singlet", "reacting_bonds": ["H–Si 1.48 Å, order 0.96"], "dipole_D": 0.0, "symmetry_number": 12}, "CH3N(CH3)SiH(SiH3)N(CH3)CH3": {"spin": "singlet", "reacting_bonds": ["Si–Si 2.34 Å, order 0.93"], "charges_e": ["Si +0.31"], "dipole_D": 1.39, "symmetry_number": 1}, "HN(CH3)2": {"spin": "singlet", "reacting_bonds": ["H–N 1.01 Å, order 0.98"], "dipole_D": 1.07, "symmetry_number": 1}}, "reaction_enthalpy_at_298_K_kJ_mol": {"ωB97M-V": 89.5, "PW6B95-D3(BJ)": 76.7, "PBE0-D3(BJ)": 68.7, "r²SCAN-D4": 78.1, "range": "20.8 kJ/mol, 27% of their mean size", "signs": "agree"}, "of_which_zero_point_kJ_mol": 8.3, "reaction_entropy_at_298_K_J_mol_K": 49.7, "ωB97M-V_reaction_free_energy_at_1_bar_kJ_mol": {"100 °C": 70.9, "200 °C": 65.8, "300 °C": 60.8, "400 °C": 55.7}, "paths": [{"whole_spin": "singlet", "tries": 232, "path": "The lowest found. A lower one may exist.", "stages": [{"imaginary_mode_cm-1": "145i", "enthalpy_over_the_free_reactants_at_298_K_kJ_mol": {"ωB97M-V": 181.4, "PW6B95-D3(BJ)": 172.5, "PBE0-D3(BJ)": 162.7, "r²SCAN-D4": 174.0, "range": "18.7 kJ/mol, 11% of their mean size", "signs": "agree"}, "of_which_zero_point_kJ_mol": 13.1, "entropy_at_298_K_J_mol_K": -153.6, "parting": ["Si–N 1.89 Å, order 0.69", "H–Si 2.36 Å, order 0.28"], "forming": ["Si–Si 3.02 Å, order 0.45", "H–N 1.06 Å, order 0.77"], "charge_on_the_first_reactants_atoms_e": 0.38, "structure_Å": "C 0.00 0.00 0.00; H 0.31 0.35 -0.99; H -0.64 -0.89 -0.11; H 0.89 -0.27 0.58; N -0.73 1.07 0.70; C -1.16 0.69 2.06; H -1.85 1.47 2.42; H -1.69 -0.27 2.03; H -0.29 0.62 2.71; Si 0.11 2.75 0.76; H -0.52 3.60 1.79; N 1.61 2.41 1.55; C 1.87 2.75 2.93; H 1.00 3.26 3.37; H 2.74 3.43 3.03; H 2.08 1.86 3.55; C 2.76 1.81 0.90; H 2.54 1.61 -0.16; H 3.05 0.85 1.38; H 3.64 2.47 0.94; N 0.53 3.16 -0.84; C 1.54 4.20 -1.03; H 2.12 4.35 -0.10; H 1.08 5.16 -1.31; H 2.25 3.91 -1.83; C -0.28 2.97 -2.03; H -1.02 2.18 -1.89; H 0.37 2.70 -2.88; H -0.83 3.89 -2.30; Si -2.74 3.49 0.13; H -3.87 3.48 -0.88; H -3.48 3.82 1.41; H -2.10 4.83 -0.17; H -1.60 1.43 0.20"}]}], "rates": {"°C": [100, 200, 300, 400], "log10_rate_constant_cm3_per_molecule_and_s": {"ωB97M-V": [-39.8, -34.2, -30.5, -27.9], "PW6B95-D3(BJ)": [-38.5, -33.2, -29.7, -27.2], "PBE0-D3(BJ)": [-37.2, -32.1, -28.8, -26.4], "r²SCAN-D4": [-38.7, -33.4, -29.8, -27.3], "range": [2.6, 2.1, 1.7, 1.5]}, "ωB97M-V_log10_chance_per_collision": [-30.4, -24.9, -21.2, -18.6], "ωB97M-V_limited_at_300_°C_by": "a saddle", "ωB97M-V_tunnelling_factor_at_the_highest_saddle": [1.0, 1.0, 1.0, 1.0]}, "run_times": ["search over shapes, conformers and spins, with the learned potential OrbMol-v2 (29 atoms): 83 s on 16 vCPUs (AMD EPYC).", "ωB97X-D3(BJ) relaxations and vibrations, and single points in four functionals, in PySCF (29 atoms): 1,733 s on 16 vCPUs (AMD EPYC).", "search over shapes, conformers and spins, with the learned potential OrbMol-v2, 3 runs (5 to 24 atoms): 13 to 81 s each on 4 vCPUs (AMD EPYC, Intel Xeon).", "ωB97X-D3(BJ) relaxations and vibrations, and single points in four functionals, in PySCF, 2 runs (5 to 10 atoms): 24 to 95 s each on 4 vCPUs (AMD EPYC).", "ωB97X-D3(BJ) relaxations and vibrations, and single points in four functionals, in PySCF (24 atoms): 1,335 s on 8 vCPUs (AMD EPYC).", "search for a reaction's path, with the learned potential OrbMol-v2, 2 runs (34 atoms): 1,516 to 3,475 s each on 16 vCPUs (AMD EPYC, Intel Xeon).", "ωB97X-D3(BJ) saddle search and vibrations, and single points in four functionals, in PySCF (34 atoms): 4,521 s on 16 vCPUs (Intel Xeon)."]}